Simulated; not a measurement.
{"series": "Ordered monolayers: R = octyl; R–PO(OH)₂ → RPO₃* + H₂", "what_changes": "the face", "about": "These values are gathered from the members' own records, and the series may have further members that aren't given here. A pair of members is compared in the methods that have both. The methods disagree on it if two put it in opposite orders, each by more than any stated margin, and it's otherwise too close to tell if one is within that margin. Signs are counted likewise. A percentage is null where the mean size is within the margin. Agreement between methods doesn't show that they're right.", "quantities": [{"quantity": "the energy of the equation, per molecule, in eV"}, {"quantity": "the change of work function, in eV", "methods_and_checks": ["Plane-wave PAW DFT in VASP 6.6.1, at 0 K with no vibrations. rev-vdW-DF2 relaxed the structures, and r²SCAN+rVV10, optB88-vdW and BEEF-vdW are single points on those. Each member's value is that of its density nearest to close packing, of up to three, leaving out any so crowded that a sparser layer is over 0.1 eV lower per molecule and lower even per area, and if possible any with an unbound molecule. Its note gives that density, which also moves its values. These calculations missed our marks against measured monolayers, as their changes of work function are off by 69 to 87%, mostly too negative, and their energies are unchecked. A second, harder search of 55 random layers found a packing over 0.1 eV lower for 3 of them, by up to 0.3 eV (16%). It moved their changes of work function, which depend strongly on the packing, by about 0.14 eV (12%) on average, and by up to 1.6 eV."], "members": [{"member": "bare Ag(111)", "note": "At 3.47 molecules per nm².", "rev-vdW-DF2": 0.16, "r²SCAN+rVV10": 0.32, "optB88-vdW": 0.21, "BEEF-vdW": 0.45}, {"member": "bare Al(111)", "note": "At 4.84 molecules per nm². This slab is thin: in single points with six more planes, three layers bound 0.05 to 0.14 eV (3 to 4%) more weakly, and their changes of work function were up to 0.1 eV (8%) more negative. The molecules have pulled 1 Al a cell out of the face, so they may go on to etch it.", "rev-vdW-DF2": -1.81, "r²SCAN+rVV10": -1.9, "optB88-vdW": -1.76, "BEEF-vdW": -1.75}, {"member": "bare Au(111)", "note": "At 4.58 molecules per nm².", "rev-vdW-DF2": -0.05, "r²SCAN+rVV10": 0.3, "optB88-vdW": 0.04, "BEEF-vdW": 0.28}, {"member": "bare Co(0001)", "note": "At 4.76 molecules per nm².", "rev-vdW-DF2": -1.85, "r²SCAN+rVV10": -1.89, "optB88-vdW": -1.77, "BEEF-vdW": -1.59}, {"member": "bare Cu(100)", "note": "At 3.94 molecules per nm².", "rev-vdW-DF2": -0.1, "r²SCAN+rVV10": -0.03, "optB88-vdW": 0.0, "BEEF-vdW": 0.15}, {"member": "bare Cu(111)", "note": "At 4.55 molecules per nm².", "rev-vdW-DF2": -1.18, "r²SCAN+rVV10": -1.18, "optB88-vdW": -1.11, "BEEF-vdW": -0.95}, {"member": "bare Ir(111)", "note": "At 4.49 molecules per nm². ", "rev-vdW-DF2": -1.86, "r²SCAN+rVV10": -1.73, "optB88-vdW": -1.77, "BEEF-vdW": -1.62}, {"member": "bare Mo(110)", "note": "At 4.77 molecules per nm².", "rev-vdW-DF2": -1.32, "r²SCAN+rVV10": -1.28, "optB88-vdW": -1.25, "BEEF-vdW": -1.1}, {"member": "bare Ni(111)", "note": "At 4.81 molecules per nm².", "rev-vdW-DF2": -1.24, "r²SCAN+rVV10": -0.97, "optB88-vdW": -1.14, "BEEF-vdW": -0.98}, {"member": "bare NiAl(110)", "note": "At 4.33 molecules per nm².", "rev-vdW-DF2": -2.04, "r²SCAN+rVV10": -2.19, "optB88-vdW": -2.01, "BEEF-vdW": -1.94}, {"member": "bare Pt(111)", "note": "At 5.00 molecules per nm².", "rev-vdW-DF2": -1.78, "r²SCAN+rVV10": -1.64, "optB88-vdW": -1.7, "BEEF-vdW": -1.53}, {"member": "bare Rh(111)", "note": "At 4.60 molecules per nm².", "rev-vdW-DF2": -1.17, "r²SCAN+rVV10": -0.95, "optB88-vdW": -1.1, "BEEF-vdW": -0.9}, {"member": "bare Ru(0001)", "note": "At 4.54 molecules per nm².", "rev-vdW-DF2": -1.22, "r²SCAN+rVV10": -1.08, "optB88-vdW": -1.14, "BEEF-vdW": -0.96}, {"member": "bare RuAl(110)", "note": "At 3.19 molecules per nm². The molecules have pulled 1 Al a cell out of the face, so they may go on to etch it.", "rev-vdW-DF2": -1.19, "r²SCAN+rVV10": -1.22, "optB88-vdW": -1.16, "BEEF-vdW": -1.1}, {"member": "bare Ta(110)", "note": "At 4.35 molecules per nm².", "rev-vdW-DF2": -2.18, "r²SCAN+rVV10": -2.38, "optB88-vdW": -2.13, "BEEF-vdW": -2.06}, {"member": "bare TiN(100)", "note": "At 4.48 molecules per nm².", "rev-vdW-DF2": 1.8, "r²SCAN+rVV10": 2.08, "optB88-vdW": 1.86, "BEEF-vdW": 1.97}, {"member": "bare W(110)", "note": "At 4.72 molecules per nm².", "rev-vdW-DF2": -1.74, "r²SCAN+rVV10": -1.76, "optB88-vdW": -1.67, "BEEF-vdW": -1.59}], "agreement": {"margin": 0.3, "all methods": {"on_each_member's_sign": {"agree": 14, "disagree": 0, "too_close_to_tell": 3}, "on_each_pair's_order": {"agree": 102, "disagree": 0, "too_close_to_tell": 34}}, "r²SCAN+rVV10 against rev-vdW-DF2": {"on_each_member's_sign": {"agree": 14, "disagree": 0, "too_close_to_tell": 3}, "on_each_pair's_order": {"agree": 102, "disagree": 0, "too_close_to_tell": 34}, "mean_difference": 0.0747, "mean_absolute_difference_as_percent_of_the_mean_size": 10.3, "mean_absolute_difference_in_changes_between_members_as_percent_of_their_mean_size": 17.2}, "optB88-vdW against rev-vdW-DF2": {"on_each_member's_sign": {"agree": 14, "disagree": 0, "too_close_to_tell": 3}, "on_each_pair's_order": {"agree": 102, "disagree": 0, "too_close_to_tell": 34}, "mean_difference": 0.0688, "mean_absolute_difference_as_percent_of_the_mean_size": 5.2, "mean_absolute_difference_in_changes_between_members_as_percent_of_their_mean_size": 2.3}, "BEEF-vdW against rev-vdW-DF2": {"on_each_member's_sign": {"agree": 14, "disagree": 0, "too_close_to_tell": 3}, "on_each_pair's_order": {"agree": 102, "disagree": 0, "too_close_to_tell": 34}, "mean_difference": 0.209, "mean_absolute_difference_as_percent_of_the_mean_size": 15.6, "mean_absolute_difference_in_changes_between_members_as_percent_of_their_mean_size": 8.4}}}]}